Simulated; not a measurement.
{"title": "Ordered monolayers of R–COOH (R = undec-10-enyl) on bare TiN(100)", "method": "Plane-wave PAW DFT in VASP 6.6.1, at 0 K with no vibrations. rev-vdW-DF2 relaxed the structures, and r²SCAN+rVV10, optB88-vdW and BEEF-vdW are single points on those. The three vdW-DFs use VASP's recommended PAW datasets at 500 eV, and r²SCAN+rVV10 harder ones at 600 eV. The single points have real-space projectors, a dipole correction and on a metal a finer mesh of k-points than the relaxations. Smearing is Gaussian, of 0.15 eV on a metal and otherwise 0.03, and energies are extrapolated to none. At each density, rigid molecules with extended chains were packed from random starts, the learned potential PET-MAD-S with D3 relaxed and varied the best of those, and DFT relaxed the lowest few. The free molecule is the lowest of up to four conformers, with its chain extended.", "known_errors": "This kind of calculation missed our marks against measured monolayers, each of which was compared at its measured density, or else at the one with the lowest energy per molecule. For 33 layers the change of work function was off by 0.5 to 0.6 eV (69 to 87%, by the functional), mostly too negative, which is about as poor as guessing one value. Only 8 of those were measured from a clean face, and there rev-vdW-DF2 was off by 0.4 eV (56%). The tilts of 22 were off by 23° (109%), mostly too large. The thicknesses of 13 were off by 18%, and the densities of 18 by 19%, both mostly too small. The energies are unchecked. A second, harder search of 55 random layers found a packing over 0.1 eV lower for 3 of them, by up to 0.3 eV (16%). It moved their changes of work function, which depend strongly on the packing, by about 0.14 eV (12%) on average, and by up to 1.6 eV. Finer k-points moved 16 layers' energies by at most 0.02 eV (0.3% on average). The layer is a perfect crystal with at most three molecules in its cell, on a flat face. So small a cell can space the heads unevenly, which overstates a layer's crowding. A real layer has disordered chains, domains and pinholes, and may rebuild the face, as thiolates do on Cu, Ag and Au by binding adatoms. The search started from the stated form of the head, with acidic protons free to move, so another form may be lower. No barrier to forming the layer, or to its falling apart, was calculated. The energies leave out the entropy that a gas loses on binding, and any solvent, so they don't by themselves say which density forms. ", "face": {"name": "bare TiN(100)", "made": "The slab was cut from the bulk crystal, with 4 atomic layers. The lowest 2 are held at the bulk's places. It keeps the lattice constants of r²SCAN+rVV10, and was relaxed again in each layer's own cell."}, "molecule": {"formula": "C₁₂H₂₂O₂", "smiles": "OC(=O)CCCCCCCCCC=C", "R": "undec-10-enyl"}, "equation": "R–COOH → RCOO* + ½ H₂", "notation": "* marks what is on the face, and a negative energy is downhill from the clean face and the gas. A tilt is from the face's normal, and the thickness runs from the clean face's highest atom to each molecule's highest, both other than H, and is averaged over the cell's molecules. The change of work function is that of the vacuum level over the face, against that under the slab.", "layers": [{"molecules_per_nm²": 4.48, "area_per_molecule_Å²": 22.3, "molecules_in_the_cell": 2, "k_points": "4×10", "energy_of_the_equation_per_molecule_eV": {"rev-vdW-DF2": -3.13, "r²SCAN+rVV10": -3.4, "optB88-vdW": -3.67, "BEEF-vdW": -2.8}, "energy_per_area_in_rev-vdW-DF2_eV_per_nm²": -14.0, "change_of_work_function_eV": {"rev-vdW-DF2": 0.44, "r²SCAN+rVV10": 0.56, "optB88-vdW": 0.48, "BEEF-vdW": 0.58}, "work_function_of_the_clean_slab_eV": {"rev-vdW-DF2": 3.19, "r²SCAN+rVV10": 2.78, "optB88-vdW": 3.19, "BEEF-vdW": 3.14}, "tilt_of_each_tail_degrees": [38, 37], "thickness_Å": 13.8, "gauche_bonds_within_the_cell's_tails": 0, "each_molecule's_bonds_to_the_face_Å": ["O–Ti 2.07, O–Ti 2.07", "O–Ti 2.06, O–Ti 2.08"], "packings_relaxed_with_the_potential": 80, "DFT's_other_packings_above_it_eV_per_molecule": [0.03, 0.04]}, {"molecules_per_nm²": 3.74, "area_per_molecule_Å²": 26.8, "molecules_in_the_cell": 1, "k_points": "7×10", "energy_of_the_equation_per_molecule_eV": {"rev-vdW-DF2": -3.11, "r²SCAN+rVV10": -3.39, "optB88-vdW": -3.64, "BEEF-vdW": -2.82}, "energy_per_area_in_rev-vdW-DF2_eV_per_nm²": -11.6, "change_of_work_function_eV": {"rev-vdW-DF2": 0.43, "r²SCAN+rVV10": 0.55, "optB88-vdW": 0.47, "BEEF-vdW": 0.55}, "work_function_of_the_clean_slab_eV": {"rev-vdW-DF2": 3.2, "r²SCAN+rVV10": 2.8, "optB88-vdW": 3.2, "BEEF-vdW": 3.15}, "tilt_of_each_tail_degrees": [49], "thickness_Å": 11.9, "gauche_bonds_within_the_cell's_tails": 0, "each_molecule's_bonds_to_the_face_Å": ["O–Ti 2.07, O–Ti 2.08"], "packings_relaxed_with_the_potential": 80, "DFT's_other_packings_above_it_eV_per_molecule": [0.06, 0.07]}, {"molecules_per_nm²": 3.2, "area_per_molecule_Å²": 31.2, "molecules_in_the_cell": 2, "k_points": "5×6", "energy_of_the_equation_per_molecule_eV": {"rev-vdW-DF2": -2.97, "r²SCAN+rVV10": -3.24, "optB88-vdW": -3.48, "BEEF-vdW": -2.71}, "energy_per_area_in_rev-vdW-DF2_eV_per_nm²": -9.5, "change_of_work_function_eV": {"rev-vdW-DF2": 0.29, "r²SCAN+rVV10": 0.39, "optB88-vdW": 0.32, "BEEF-vdW": 0.4}, "work_function_of_the_clean_slab_eV": {"rev-vdW-DF2": 3.18, "r²SCAN+rVV10": 2.79, "optB88-vdW": 3.19, "BEEF-vdW": 3.14}, "tilt_of_each_tail_degrees": [55, 55], "thickness_Å": 11.1, "gauche_bonds_within_the_cell's_tails": 0, "each_molecule's_bonds_to_the_face_Å": ["O–Ti 2.07, O–Ti 2.10", "O–Ti 2.07, O–Ti 2.08"], "packings_relaxed_with_the_potential": 80, "DFT's_other_packings_above_it_eV_per_molecule": [0.04, 0.05]}], "between_the_densities": {"molecules_per_nm²_with_the_lowest_energy_per_molecule": {"rev-vdW-DF2": 4.48, "r²SCAN+rVV10": 4.48, "optB88-vdW": 4.48, "BEEF-vdW": 3.74}, "one_density_is_within_0.05_eV_of_the_lowest_in_every_method": true, "energy_of_each_added_molecule_eV": {"from 3.20 to 3.74 per nm²": {"rev-vdW-DF2": -3.9, "r²SCAN+rVV10": -4.3, "optB88-vdW": -4.6, "BEEF-vdW": -3.5}, "from 3.74 to 4.48 per nm²": {"rev-vdW-DF2": -3.2, "r²SCAN+rVV10": -3.4, "optB88-vdW": -3.8, "BEEF-vdW": -2.7}}, "note": "An added molecule's energy is a small difference between two layers, which magnifies their errors several times."}, "structure_of_one_layer": {"molecules_per_nm²": 4.48, "cell_Å": [[-0.0, 10.77, 0.0], [-4.142, -0.828, 0.0], [0.0, 0.0, 42.0]], "atoms_Å": ["Ti -0.41 2.07 1.00 held", "N -2.49 1.66 1.00 held", "Ti -2.49 1.66 3.11 held", "N -0.41 2.07 3.11 held", "Ti -0.42 2.09 5.22", "N -2.49 1.66 5.26", "Ti -2.50 1.65 7.37", "N -2.87 3.75 7.31", "Ti -2.90 3.73 1.00 held", "N -0.83 4.14 1.00 held", "Ti -0.83 4.14 3.11 held", "N -2.90 3.73 3.11 held", "Ti -2.89 3.73 5.23", "N -0.82 4.15 5.26", "Ti -0.81 4.14 7.37", "N -1.21 6.21 7.31", "Ti -3.73 7.87 1.00 held", "N -1.66 8.28 1.00 held", "Ti -1.66 8.28 3.11 held", "N -3.73 7.87 3.11 held", "Ti -3.73 7.85 5.22", "N -1.66 8.28 5.25", "Ti -1.67 8.29 7.37", "N -2.09 -0.42 7.37", "Ti -2.07 -0.41 1.00 held", "N 0.00 0.00 1.00 held", "Ti 0.00 0.00 3.11 held", "N -2.07 -0.41 3.11 held", "Ti -2.08 -0.41 5.24", "N -0.01 -0.00 5.24", "Ti -0.01 -0.00 7.23", "N -0.43 2.05 7.30", "Ti -1.24 6.21 1.00 held", "N -3.31 5.80 1.00 held", "Ti -3.31 5.80 3.11 held", "N -1.24 6.21 3.11 held", "Ti -1.23 6.21 5.23", "N -3.31 5.80 5.26", "Ti -3.30 5.81 7.37", "N -3.76 7.89 7.30", "O -3.12 6.12 9.41", "C -2.59 7.13 9.99", "O -1.92 8.05 9.41", "C -2.79 7.26 11.48", "C -3.62 8.50 11.84", "C -3.97 8.50 13.33", "C -4.76 9.71 13.82", "C -5.16 9.57 15.29", "C -5.92 10.77 15.87", "C -6.32 10.57 17.33", "C -7.08 11.75 17.93", "C -7.47 11.51 19.40", "C -8.27 12.63 19.99", "C -7.91 13.34 21.07", "H -1.80 7.32 11.96", "H -3.29 6.35 11.84", "H -4.55 8.51 11.24", "H -3.06 9.42 11.58", "H -4.54 7.58 13.56", "H -3.04 8.42 13.92", "H -4.16 10.63 13.68", "H -5.67 9.83 13.20", "H -4.25 9.40 15.90", "H -5.78 8.66 15.42", "H -6.82 10.97 15.25", "H -5.29 11.68 15.78", "H -5.42 10.36 17.93", "H -6.96 9.66 17.41", "H -7.99 11.96 17.34", "H -6.45 12.66 17.86", "H -6.55 11.35 20.00", "H -8.05 10.58 19.45", "H -9.21 12.87 19.48", "H -6.98 13.14 21.60", "H -8.55 14.15 21.46", "O -0.52 3.93 9.40", "C 0.36 3.24 10.00", "O 1.33 2.61 9.43", "C 0.23 3.09 11.50", "C -0.55 4.23 12.16", "C -0.76 4.03 13.66", "C -1.52 5.20 14.29", "C -1.81 5.04 15.78", "C -2.57 6.23 16.36", "C -2.91 6.10 17.84", "C -3.67 7.32 18.38", "C -4.04 7.21 19.86", "C -4.84 8.38 20.34", "C -4.47 9.23 21.31", "H 1.24 2.98 11.93", "H -0.28 2.13 11.66", "H -1.53 4.33 11.65", "H -0.02 5.18 11.97", "H -1.32 3.09 13.83", "H 0.22 3.90 14.17", "H -0.95 6.13 14.13", "H -2.48 5.33 13.76", "H -0.86 4.90 16.34", "H -2.40 4.11 15.94", "H -3.51 6.37 15.78", "H -1.98 7.15 16.20", "H -1.98 5.96 18.43", "H -3.51 5.19 18.01", "H -4.60 7.45 17.78", "H -3.07 8.23 18.21", "H -3.12 7.10 20.47", "H -4.62 6.28 20.01", "H -5.80 8.54 19.83", "H -3.52 9.11 21.84", "H -5.10 10.07 21.60"]}, "run_times": ["rev-vdW-DF2 relaxation of a molecule in VASP, with the learned potential PET-MAD-S choosing the steps, 4 runs (36 atoms): 355 to 685 s each on 32 vCPUs (AMD EPYC, Intel Xeon).", "single points of a molecule in VASP, in rev-vdW-DF2, optB88-vdW, BEEF-vdW (36 atoms): 365 s on 32 vCPUs (AMD EPYC).", "single points of a molecule in VASP, in r²SCAN+rVV10 (36 atoms): 386 s on 32 vCPUs (AMD EPYC).", "rev-vdW-DF2 relaxation of a molecule in VASP, with the learned potential PET-MAD-S choosing the steps (2 atoms): 160 s on 8 vCPUs (AMD EPYC).", "single points of a molecule in VASP, in rev-vdW-DF2, optB88-vdW, BEEF-vdW (2 atoms): 206 s on 8 vCPUs (AMD EPYC).", "single points of a molecule in VASP, in r²SCAN+rVV10 (2 atoms): 183 s on 8 vCPUs (AMD EPYC).", "search over packings with the learned potential PET-MAD-S and D3, 2 runs (110 to 126 atoms): 693 to 711 s each on 32 vCPUs (AMD EPYC, Intel Xeon).", "rev-vdW-DF2 relaxation in VASP, with the learned potential PET-MAD-S choosing the steps, 11 runs (56 to 126 atoms): 1,327 to 4,784 s each on 32 vCPUs (AMD EPYC, Intel Xeon).", "rev-vdW-DF2 relaxation in VASP, with the learned potential PET-MAD-S choosing the steps, 5 runs (24 to 40 atoms): 1,308 to 7,498 s each on 16 vCPUs (AMD EPYC, Intel Xeon).", "single points in VASP, in rev-vdW-DF2, optB88-vdW, BEEF-vdW, 5 runs (56 to 126 atoms): 2,196 to 6,680 s each on 32 vCPUs (AMD EPYC, Intel Xeon).", "single points in VASP, in rev-vdW-DF2, optB88-vdW, BEEF-vdW, 3 runs (24 to 40 atoms): 1,987 to 7,409 s each on 16 vCPUs (AMD EPYC).", "single points in VASP, in r²SCAN+rVV10, 6 runs (24 to 126 atoms): 3,061 to 10,729 s each on 32 vCPUs (AMD EPYC).", "single points in VASP, in rev-vdW-DF2, with spin, 3 runs (59 to 126 atoms): 606 to 2,625 s each on 32 vCPUs (AMD EPYC).", "search over packings with the learned potential PET-MAD-S and D3 (59 atoms): 493 s on 16 vCPUs (AMD EPYC)."]}